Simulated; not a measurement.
{"property": "binding of a point defect to a dislocation", "host": "Ag", "host_structure": "fcc", "dislocation": "1/2⟨110⟩ edge dislocation", "burgers_vector": "1/2⟨110⟩, 2.87 Å long", "line": "⟨112⟩", "glide_plane": "{111}", "defect": "Si in place of Ag", "series": ["Substitutes for Ag, and its vacancy, at the 1/2⟨110⟩ edge dislocation in Ag, by defect", "Si in place of Ag at the dislocations of Ag, by dislocation", "Substitutional Si at the 1/2⟨110⟩ edge dislocation in fcc elements, by host"], "definition": "The defect's energy in the perfect crystal less that at its best place found at the core, each over the same cell without it, so that a positive value means attraction. The defect is defined by the atoms added and removed, and may take any shape.", "cell": "A periodic cell of 744 atoms, 9.9 Å long along the line, has two straight dislocations of opposite sign. Each lies 25 Å from the nearest other, and the cell was strained to cancel its mean normal stresses across the line, which leaves shear stresses of up to 0.5 GPa. Like dislocations repeat every 45 Å on a glide plane, which makes a split or spread core narrower than a lone one. One dislocation takes the defect.", "method": "Plane-wave PAW DFT in our DFT code, at 0 K, with no vibrations or spin–orbit coupling. Every run has a cutoff of 330 eV (the middle of its fade, and below the program's default for many elements), with our DFT code's larger frozen core for Ag, and Gaussian smearing of 0.25 eV. PBEsol relaxed the structures, at its own lattice. The values in r²SCAN and RPBE are single points on those, scaled to each one's own volume. Each supercell's energy follows our DFT code's search for lower electronic states, magnetic ones included. The reference is a perfect supercell of 288 atoms with the same length along the line. Forces are under 0.02 eV/Å, with the atoms over 11 Å across the line from the defect held, on a 1×1×2 k-mesh that is shifted by a quarter step. Half-shifted meshes of 2×2×6 and 3×3×6 in the two cells, run from the same moments with no new search, change PBEsol's binding by +0.00 eV, which is added to each method's value. They also decide between places within 0.08 eV.", "search": "At the core the learned potential PET-MAD made 39 relaxations, from unlike sites and from random leaps. DFT relaxed 5 structures: the lowest of those and some sites picked for their strain or bonding. The perfect crystal was searched likewise, with 1 in DFT.", "known_errors": "This kind of calculation narrowly missed its check against measurements. r²SCAN gave 9 of 13 bindings within a factor of 1.5 (median error 18%), while H in Al, N in Fe, O in Ta and Ag in Al were 36 to 70% too weak. Differences between like cases had 13 of 16 signs right, but a median error of 53%, where 50% was allowed. That covers only the hosts Al, Fe, Ni, Cu, Ag, Ta and W. In a test with embedded-atom potentials, this cell bound a vacancy 16% more strongly in Al and 26% more strongly in Cu than a cell over twice as wide. In 5 DFT repeats, a line at least half as long again changed the binding by 0.015 eV (3%) on average. In 11 random cases, a search twice as wide and from another seed changed none by over 0.03 eV (3%). On nine bindings in Al, Cu, Mo and W, eight of them in smaller cells, r²SCAN in VASP differed by 0.012 eV (2%) on average, and by at most 0.035 eV (9%). On 27 in Al, Nb and Ta it differed by 0.029 eV (4%) on average, and most for Fe, whose moments differed too: by 0.12 eV (14%) in Ta, and by 0.23 eV in Nb, where our DFT code found no binding. In 58 tests of r²SCAN, PBEsol and RPBE on small cells, these settings gave forces within 0.5% of those at 600 eV with the default cores.", "binding_energy_eV": {"PBEsol": 0.24, "r²SCAN": 0.24, "RPBE": 0.24}, "agreement": "All find attraction. They span 0.00 eV, or 0% of their mean size.", "by_place": {"about": "PBEsol's binding at each unlike place that it relaxed, on the relaxations' mesh, plus the finer meshes' change of the best place's binding. So the other rows can be 0.1 eV off.", "columns": ["x from the core's middle (Å)", "y", "the clean site's volume (% over the crystal's)", "nearest atoms", "binding (eV)"], "rows": [[-5.4, -0.9, -2.0, "11 Ag at 2.64–2.95 Å", 0.24], [-4.0, -0.9, -1.9, "11 Ag at 2.64–2.97 Å", 0.23], [-5.5, -3.2, -2.1, "12 Ag at 2.72–2.89 Å", 0.03], [18.1, -0.4, 0.0, "12 Ag at 2.81–2.85 Å", -0.02, "between the dislocations"], [-6.1, 1.6, 5.7, "11 Ag at 2.71–3.10 Å", -0.05]]}, "structures_in_PBEsol": {"about": "Of the main states. Atoms are given in Å from the guest, with z along the line, and at the core y normal to {111}. The crystal's nearest neighbours are 2.87 Å apart. A Löwdin charge depends on its basis, and suits only a comparison of the two places.", "clean_core": {"atoms_unlike_the_crystal's_by_common_neighbour_analysis_in_4.96_ang_of_line": {"hcp": 12, "other": 9}}, "at_the_core": {"ang_from_the_core's_middle": 5.5, "side": "the extra half-plane's (compressed)", "clean_site's_Voronoi_volume_percent_over_the_crystal's": -2.0, "nearest_atoms": "11 Ag at 2.64–2.95 Å", "ang_off_its_site": 0.05, "host_atoms_that_moved_over_0.3_bonds": 0, "Lowdin_charge_e": -0.98, "moment_added_to_the_cell_muB": 0.0, "atoms": ["Si 0.00 0.00 0.00", "Ag 2.64 0.08 -0.15", "Ag -2.63 0.18 0.17", "Ag -1.31 0.10 -2.33", "Ag 1.31 0.06 2.34", "Ag -0.63 2.35 1.20", "Ag 1.29 -2.31 -0.82", "Ag 0.87 2.35 -1.18", "Ag -1.46 -2.25 -0.73", "Ag -0.09 -2.31 1.69", "Ag 1.37 0.01 -2.59", "Ag -1.38 0.05 2.61", "Ag -2.23 2.54 -1.32", "Ag 2.48 2.45 1.34", "Ag 2.70 -2.33 1.62", "Ag -0.08 -2.33 -3.28", "Ag -2.88 -2.23 1.79"]}, "in_the_perfect_crystal": {"nearest_atoms": "12 Ag at 2.83–2.84 Å", "ang_off_its_site": 0.0, "host_atoms_that_moved_over_0.3_bonds": 0, "Lowdin_charge_e": -0.97, "moment_added_to_the_cell_muB": 0.0, "atoms": ["Si 0.00 0.00 0.00", "Ag 1.42 2.31 0.82", "Ag -1.42 -2.31 -0.82", "Ag -2.84 0.00 0.00", "Ag 2.84 0.00 0.00", "Ag 0.00 2.31 -1.64", "Ag -1.42 2.31 0.82", "Ag 0.00 -2.32 1.64", "Ag 1.42 -2.32 -0.82", "Ag -1.42 0.00 -2.46", "Ag 1.42 0.00 2.46", "Ag 1.42 0.00 -2.46", "Ag -1.42 0.00 2.46", "Ag 0.00 2.35 3.32", "Ag 0.00 -2.35 -3.32", "Ag 2.88 -2.35 1.66", "Ag -2.88 2.35 -1.66", "Ag 2.88 2.35 -1.66", "Ag -2.88 -2.35 1.66"]}}, "run_times": ["PBEsol relaxation of the host alone in the dipole's cell, with a search for lower electronic states, in our DFT code (744 atoms): 207 s on one H200.", "a search of a defect's sites and shapes, with the learned potential PET-MAD, 2 runs (288 to 744 atoms): 127 to 258 s each on 16 vCPUs (AMD EPYC).", "PBEsol relaxation of the defect in the dipole's cell, with a search for lower electronic states, in our DFT code, 5 runs (744 atoms): 199 to 207 s each on one H100.", "PBEsol single point of the host alone in the dipole's cell, on a finer mesh, in our DFT code (744 atoms): 96 s on one H200.", "PBEsol single point of the defect in the dipole's cell, on a finer mesh, in our DFT code, 2 runs (744 atoms): 126 to 129 s each on one H100.", "r²SCAN single point of the defect in the dipole's cell, with a search for lower electronic states, in our DFT code (744 atoms): 323 s on one H100.", "r²SCAN single point of the host alone in the dipole's cell, with a search for lower electronic states, in our DFT code (744 atoms): 300 s on one H100.", "RPBE single point of the defect in the dipole's cell, with a search for lower electronic states, in our DFT code (744 atoms): 196 s on one H100.", "RPBE single point of the host alone in the dipole's cell, with a search for lower electronic states, in our DFT code (744 atoms): 197 s on one H200.", "PBEsol relaxation of the host alone in the perfect supercell, with a search for lower electronic states, in our DFT code (288 atoms): 394 s on 32 vCPUs (AMD EPYC).", "PBEsol relaxation of the defect in the perfect supercell, with a search for lower electronic states, in our DFT code (288 atoms): 30 s on one H100.", "PBEsol single point of the host alone in the perfect supercell, on a finer mesh, in our DFT code (288 atoms): 27 s on one H200.", "PBEsol single point of the defect in the perfect supercell, on a finer mesh, in our DFT code (288 atoms): 35 s on one H100.", "r²SCAN single point of the defect in the perfect supercell, with a search for lower electronic states, in our DFT code (288 atoms): 43 s on one H100.", "r²SCAN single point of the host alone in the perfect supercell, with a search for lower electronic states, in our DFT code (288 atoms): 821 s on 32 vCPUs (AMD EPYC).", "RPBE single point of the defect in the perfect supercell, with a search for lower electronic states, in our DFT code (288 atoms): 29 s on one H100.", "RPBE single point of the host alone in the perfect supercell, with a search for lower electronic states, in our DFT code (288 atoms): 510 s on 32 vCPUs (AMD EPYC)."]}